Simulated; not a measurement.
{"material": "I-4 Ni₃P(110) on C2/m BiSe₂(100)", "family": "metals on semiconductors and insulators", "design": {"substrate": "BiSe2", "film": "Ni3P", "fit": 1}, "method": "One abrupt interface between two stoichiometric slabs in vacuum, at 0 K, with the film strained to the substrate. Indices are on the axes of each space group's standard setting. Each crystal was relaxed beforehand in r²SCAN+rVV10 in VASP. The learned potential PET-MAD ranked its faces and endings, and with D3 chose the arrangement, and but for magnetic metals and some other magnets set the film's thinning and inner displacements and each slab's far face, which DFT holds as they are. r²SCAN+rVV10 in our DFT code (PAW, 480 eV, dipole correction) relaxed up to 6 Å on each side of the interface, and the same atoms of each slab alone, for up to three pairs of endings. The values are those of the pair with the highest work of separation less the cost of its two cuts, which is the potential's less what the bare slabs gain in DFT. That pair's bare substrate is then looked up in a table, made once beforehand, of the slabs that this library's calculations relaxed for the same cut of that face. The lowest in the same cell and on the same k-mesh is taken, unless one on another mesh, or in a smaller cell that tiles this one, is clearly lower. Any with more paired anions is passed over. The table's slab is run as it stands, in this cell and on this k-mesh, and here it's 0.17 J/m² lower than the search's own. So the work of separation, the substrate's bare levels and the dipole are that slab's. The bare film is the search's own, and may not be its lowest. The field that carries the joined cell's band edges to the interface is still fitted with the search's own slab. Band edges are those of the unstrained bulk crystals in HSE06, plus any spin–orbit shift, lined up by the atoms' potentials in each slab's middle, and followed to the interface along any field there. The spin–orbit shifts of BiSe₂ are HSE06's own, on that build. They're how far the whole zone's edges move, against the mean potential, when the coupling is turned on.", "check_against_measurements": {"summary": "The barriers were compared with published measurements on 249 pairs, whatever face was measured and with a pair's two barriers related by its measured gap, and were 0.45 eV off for electrons and 0.53 for holes (root mean square), with the largest misses on wide gaps. Their differences between two substrates under one metal beat predicting none, though for electrons only narrowly without the gaps of over 5 eV, but those between two metals on one substrate didn't: they were 0.44 eV off against 0.38, though 70% of those measured at 0.2 eV or more had the right sign. The works were compared with those of 62 pairs, mostly from liquid drops on ceramics or glass and then raised by 28% (the median by which the solid metals' calculated surface energies exceed their liquids' measured surface tensions), and were 0.76 J/m² too high on average, most of all on nitrides, SiC and diamond, and their differences were worse than predicting none (1.04 against 0.54 J/m²). The dipole is unchecked. Where two metals' barriers were calculated to differ by 0.65 eV or more, the measured difference was typically a third of that, so a ranking of metals is the calculation's, and may not hold in real contacts. The 25 electron barriers that were calculated at 0.6 eV or less, with 1.5 eV or more for holes, were 0.5 eV too low on average. About a fifth of the library was added after this comparison: most of its magnets, ordered alloys and semimetals, every crystal of over 24 atoms, and those with Pr, Nd or a noble gas. Eleven electron barriers with those metals, seven of them Cr's, were then 0.77 eV off, or 0.43 without Cr on BN, which was 2.2 eV too low. Three more were stopped unfinished.", "properties": {"electron barrier": {"bar": "missed, with an error in a change of substrate of 0.63 eV, against a bar of 0.40 and 1.31 for predicting no change", "least_change_taken_as_resolved": "0.65 eV"}, "hole barrier": {"bar": "missed, with an error in a change of substrate of 0.80 eV, against a bar of 0.40 and 1.71 for predicting no change", "least_change_taken_as_resolved": "0.8 eV"}}, "failed": {"a barrier's change between two metals on one substrate": "an error of 0.44 eV, against a bar of 0.40 and 0.38 for predicting no change", "work of separation": "an error in a change of 1.04 J/m², against a bar of 0.45 and 0.54 for predicting no change"}}, "known_limit": "Against measurements of liquid metals on crystals with a gap, this method's works of separation did worse than predicting no change. They are those of ideal, clean faces, and can be many times the measured ones, above all on diamond, SiC and nitrides. Our DFT code often warns that a k-mesh, which is shifted off Γ, lacks the crystal's symmetry. For 107 bulk crystals with that warning, the HSE06 gaps were within 0.1 eV of VASP's. Its effect on the slabs is untested.", "warnings": ["Nothing tests how far the two crystals would react in time, or whether this interface could be grown. Other faces, endings or oxygen contents can give very different values."], "caution": "Some of these results are doubtful; see the notes after them.", "substrate": {"formula": "BiSe2", "space_group": "C2/m", "lattice_lengths_A": [16.756, 4.162, 12.138], "face": "(100)", "cells_in_the_ending": 1, "outer_planes_before_relaxing": "BiSe, Se at 0.7 Å, Bi at 1.3 Å, Se at 1.7 Å", "on_the_relaxed_bare_face": "each element's outermost atom lies at a depth of 0.0 Å for Se and 0.9 Å for Bi", "hse06_gap_eV": 0.7, "r2scan_rvv10_gap_without_spin_orbit_coupling_eV": 1.05, "spin_orbit_coupling_included": true, "bare_ionisation_energy_eV": 5.63, "bare_electron_affinity_eV": 4.93}, "film": {"formula": "Ni3P", "space_group": "I-4", "lattice_lengths_A": [8.844, 8.844, 4.317], "face": "(110)", "cells_in_the_ending": 1, "outer_planes_before_relaxing": "Ni₂, NiP at 0.4 Å, P at 1.0 Å, Ni at 1.3 Å", "on_the_relaxed_bare_face": "each element's outermost atom lies at a depth of 0.0 Å for Ni and 0.1 Å for P", "note": "The lattice lengths are the unstrained crystal's, and the bare levels the strained film's.", "bare_work_function_eV": 4.87}, "fit": "2 cells of Ni₃P(110) on 1 of BiSe₂(100), with [001] along [010], in 50.5 Å² and 112 atoms; the film is strained by −3.0% and −3.6% in the plane and +4.0% along its normal", "values": {"electron_barrier_eV": 0.66, "hole_barrier_eV": 0.04, "work_of_separation_J_per_m2": 1.56, "shortest_distance_across_A": 2.32, "interface_dipole_eV": -0.72}, "standard_errors": {"electron_barrier_eV": 0.2, "hole_barrier_eV": 0.2, "interface_dipole_eV": 0.2}, "definitions": {"electron_barrier_eV": "The substrate's conduction edge less the Fermi level.", "hole_barrier_eV": "The Fermi level less the substrate's valence edge.", "work_of_separation_J_per_m2": "The energy to part the interface into two relaxed slabs, with the film still strained.", "shortest_distance_across_A": "The shortest distance between an atom of the substrate and one of the film.", "interface_dipole_eV": "How far joining raises the film's levels against the substrate's, from where a common vacuum level puts them.", "standard_errors": "Rough allowances for tied endings, a field in a slab, charge in r²SCAN's bands or a semimetal's gap on the k-mesh. They aren't statistical, and leave out the method's own error."}, "search": ["the learned potential PET-MAD, with D3's dispersion, relaxed 32 placings, and has a work of separation of 1.87 J/m² for this one, against its own bare slabs", "BiSe₂ ends, before relaxing and in one cell of its face, in BiSe, Se at 0.7 Å, Bi at 1.3 Å, Se at 1.7 Å", "Ni₃P ends, before relaxing and in one cell of its face, in Ni₂, NiP at 0.4 Å, P at 1.0 Å, Ni at 1.3 Å"], "other_endings": [], "bonding": "shortest distance across 2.32 Å (Ni–Se, the film's atom first); contacts within 1.17 times their covalent radii and 0.7 Å of both atoms' shortest: Ni–Se 11.9 per nm² at 2.32–2.43 Å, Ni–Bi 7.9 per nm² at 2.72–3.06 Å", "structure": {"cell_A": [[4.162, 0.0, 0.0], [0.0, 12.138, 0.0], [0.0, 0.0, 51.84]], "symbols": "Se Bi Se Bi Se Se Se Se Bi Se Bi Se Se Bi Se Bi Se Se Se Se Bi Se Bi Se Se Bi Se Bi Se Se Se Se Bi Se Bi Se Se Bi Se Bi Se Se Se Se Bi Se Bi Se Ni Ni P Ni P Ni Ni Ni Ni Ni Ni P Ni P Ni Ni Ni Ni P Ni P Ni Ni Ni Ni Ni Ni P Ni P Ni Ni Ni Ni P Ni P Ni Ni Ni Ni Ni Ni P Ni P Ni Ni Ni Ni P Ni P Ni Ni Ni Ni Ni Ni P Ni P Ni Ni", "substrate_atoms": 48, "positions_from_the_learned_potential_A": [[0.02, 0.5, 6.52], [1.55, 4.27, 7.25], [2.45, 6.6, 7.72], [2.11, 12.07, 8.31], [0.02, 9.94, 8.48], [3.59, 4.07, 9.13], [0.01, 1.92, 10.12], [0.01, 8.91, 10.62], [2.1, 6.9, 11.01], [2.04, 11.71, 11.71], [2.08, 2.25, 12.24], [0.0, 5.17, 12.4], [2.08, 8.13, 13.48], [4.16, 11.06, 13.63], [0.0, 1.59, 14.2], [0.0, 6.49, 14.79], [2.08, 4.43, 15.13], [2.08, 11.27, 15.78], [2.08, 9.09, 16.75], [2.08, 3.79, 17.4], [0.0, 1.73, 17.74], [4.16, 6.63, 18.33], [0.0, 9.29, 18.9], [2.08, 0.08, 19.05], [0.0, 3.04, 20.13], [2.08, 5.97, 20.28], [2.08, 8.64, 20.85], [2.08, 1.4, 21.44], [4.16, 11.47, 21.78], [0.0, 6.18, 22.44], [4.16, 4.0, 23.4], [0.0, 10.84, 24.06], [2.08, 8.78, 24.4], [2.08, 1.54, 24.98], [2.08, 4.2, 25.56], [0.0, 7.13, 25.71], [2.08, 10.09, 26.79], [4.16, 0.88, 26.94], [0.03, 3.57, 27.5], [0.0, 8.25, 28.16], [2.08, 6.39, 28.72], [2.07, 1.21, 29.0], [2.41, 11.21, 29.91], [3.96, 5.72, 31.96], [1.98, 4.17, 30.78], [1.98, 8.68, 31.9], [0.56, 11.01, 32.04], [4.0, 2.28, 31.76], [3.7, 11.78, 45.32], [0.47, 9.41, 45.25], [1.64, 11.14, 45.16], [3.61, 7.2, 44.95], [1.54, 7.72, 44.53], [2.66, 9.54, 44.09], [2.66, 12.06, 43.13], [0.55, 10.84, 43.13], [0.52, 8.54, 42.69], [2.62, 7.32, 42.58], [2.67, 9.88, 41.72], [1.48, 11.69, 41.38], [3.56, 12.11, 40.72], [1.64, 8.24, 40.78], [0.51, 10.0, 40.37], [3.72, 7.63, 40.36], [1.63, 11.73, 39.0], [2.59, 9.37, 39.02], [3.72, 11.14, 38.58], [1.49, 7.25, 38.61], [3.58, 7.67, 38.0], [0.58, 9.49, 37.66], [0.52, 12.07, 36.78], [2.57, 10.84, 36.7], [2.58, 8.56, 36.3], [0.55, 7.28, 36.19], [0.58, 9.92, 35.28], [3.51, 11.68, 34.91], [1.45, 0.02, 34.3], [3.7, 8.22, 34.47], [2.64, 9.97, 33.82], [1.59, 7.61, 33.98], [1.62, 5.71, 45.32], [2.56, 3.34, 45.25], [3.72, 5.07, 45.16], [1.53, 1.14, 44.95], [3.63, 1.65, 44.53], [0.57, 3.47, 44.09], [0.58, 5.99, 43.13], [2.63, 4.77, 43.13], [2.6, 2.47, 42.69], [0.54, 1.25, 42.58], [0.59, 3.81, 41.72], [3.56, 5.63, 41.38], [1.48, 6.04, 40.72], [3.72, 2.17, 40.78], [2.59, 3.93, 40.37], [1.64, 1.56, 40.36], [3.72, 5.66, 38.98], [0.51, 3.31, 39.0], [1.65, 5.06, 38.55], [3.54, 1.21, 38.63], [1.48, 1.61, 37.98], [2.66, 3.43, 37.59], [2.63, 5.98, 36.72], [0.52, 4.76, 36.64], [0.48, 2.48, 36.24], [2.61, 1.25, 36.16], [2.69, 3.79, 35.16], [1.51, 5.55, 34.82], [3.61, 6.06, 34.25], [1.54, 2.19, 34.35], [0.63, 3.92, 33.38], [3.6, 1.55, 33.93]], "relaxed_positions_A": [[0.02, 0.5, 6.52], [1.55, 4.27, 7.25], [2.45, 6.6, 7.72], [2.11, 12.07, 8.31], [0.02, 9.94, 8.48], [3.59, 4.07, 9.13], [0.01, 1.92, 10.12], [0.01, 8.91, 10.62], [2.1, 6.9, 11.01], [2.04, 11.71, 11.71], [2.08, 2.25, 12.24], [0.0, 5.17, 12.4], [2.08, 8.13, 13.48], [4.16, 11.06, 13.63], [0.0, 1.59, 14.2], [0.0, 6.49, 14.79], [2.08, 4.43, 15.13], [2.08, 11.27, 15.78], [2.08, 9.09, 16.75], [2.08, 3.79, 17.4], [0.0, 1.73, 17.74], [4.16, 6.63, 18.33], [0.0, 9.29, 18.9], [2.08, 0.08, 19.05], [0.0, 3.04, 20.13], [2.08, 5.97, 20.28], [2.08, 8.64, 20.85], [2.08, 1.4, 21.44], [4.16, 11.47, 21.78], [0.0, 6.18, 22.44], [4.16, 4.0, 23.4], [0.0, 10.84, 24.06], [2.08, 8.78, 24.4], [2.08, 1.54, 24.98], [2.08, 4.2, 25.56], [0.0, 7.13, 25.71], [2.08, 10.09, 26.79], [4.16, 0.88, 26.94], [0.02, 3.58, 27.52], [0.0, 8.3, 28.12], [2.09, 6.43, 28.73], [2.08, 1.21, 29.01], [2.39, 11.21, 29.92], [3.99, 5.72, 31.94], [2.03, 4.24, 30.63], [1.96, 8.7, 31.93], [0.52, 11.05, 32.02], [3.98, 2.29, 31.75], [3.68, 11.76, 45.37], [0.46, 9.4, 45.29], [1.63, 11.13, 45.2], [3.59, 7.19, 44.99], [1.53, 7.71, 44.57], [2.64, 9.53, 44.13], [2.65, 12.05, 43.17], [0.54, 10.82, 43.17], [0.51, 8.52, 42.73], [2.61, 7.31, 42.62], [2.66, 9.87, 41.76], [1.47, 11.68, 41.42], [3.54, 12.09, 40.76], [1.63, 8.23, 40.82], [0.5, 9.99, 40.41], [3.71, 7.62, 40.41], [1.63, 11.71, 39.02], [2.58, 9.35, 39.04], [3.71, 11.11, 38.59], [1.48, 7.23, 38.64], [3.57, 7.65, 38.01], [0.57, 9.47, 37.66], [0.52, 12.06, 36.8], [2.57, 10.83, 36.69], [2.56, 8.54, 36.32], [0.54, 7.26, 36.19], [0.57, 9.93, 35.3], [3.52, 11.7, 34.89], [1.44, 0.04, 34.31], [3.68, 8.22, 34.48], [2.62, 9.97, 33.85], [1.57, 7.63, 33.99], [1.6, 5.69, 45.37], [2.54, 3.33, 45.29], [3.71, 5.06, 45.2], [1.51, 1.12, 44.99], [3.61, 1.64, 44.57], [0.56, 3.46, 44.13], [0.57, 5.98, 43.17], [2.62, 4.76, 43.17], [2.59, 2.45, 42.73], [0.52, 1.24, 42.62], [0.58, 3.8, 41.76], [3.55, 5.61, 41.42], [1.46, 6.02, 40.76], [3.71, 2.16, 40.82], [2.58, 3.92, 40.41], [1.63, 1.55, 40.41], [3.71, 5.63, 39.01], [0.5, 3.29, 39.03], [1.65, 5.04, 38.57], [3.54, 1.19, 38.65], [1.48, 1.6, 38.0], [2.65, 3.41, 37.59], [2.63, 5.95, 36.74], [0.52, 4.75, 36.65], [0.48, 2.48, 36.26], [2.62, 1.25, 36.17], [2.7, 3.8, 35.17], [1.51, 5.54, 34.82], [3.62, 6.05, 34.23], [1.53, 2.22, 34.37], [0.65, 3.93, 33.34], [3.6, 1.59, 33.93]], "largest_force_eV_per_A": 0.018}, "notes_on_the_results": {"warnings": ["Alone, the slab of BiSe₂ has states deep in its gap, as a face that isn't fully reconstructed does. Its bare levels, the dipole and the work may therefore be far from a real surface's, and so may the line-up where the crystals hardly bond.", "The Fermi level has reached r²SCAN's own valence band, whose carriers hold it back, so the barriers are less sure. The edges are read just behind the relaxed atoms.", "The joined cell has rearranged, moving an atom of Se in BiSe₂ by 2.3 Å, and another search could end elsewhere.", "The crystals have begun to react or mix, and the values include that. These atoms have lost at least half of their shortest bonds to their own crystal, and are bonded to the other: 1 Se of BiSe₂ (from Se to Ni).", "Alone, the slab of BiSe₂ has rearranged, moving an atom of Bi by 3.9 Å. Its bare levels are that slab's, and the work is measured against it.", "The method joins the film to the table's slab again only where under 0.5 J/m² of work is left, so this joined cell is the search's own, and may not be the lowest. A lower one would have a higher work, and could have another line-up and dipole.", "The comparison with measurements had each search's own bare slabs and joined cell, so it doesn't test a work that is found this way.", "The comparison with measurements had no search of the whole zone, and took every spin–orbit shift from r²SCAN, so it doesn't test how the edges of BiSe₂ are found here."]}, "run_times": ["structure search with the learned potential PET-MAD and D3 (112 atoms): 309 s on 16 vCPUs (AMD EPYC).", "r²SCAN+rVV10 potentials and edges of a bulk crystal in our DFT code (12 atoms): 14 s on 16 vCPUs (AMD EPYC).", "HSE06 band edges of a bulk crystal in our DFT code (12 atoms): 15 s on 16 vCPUs (AMD EPYC).", "r²SCAN+rVV10 relaxation of a slab in our DFT code, 3 runs (48 to 112 atoms): 79 to 316 s each on 16 vCPUs (AMD EPYC, Intel Xeon).", "r²SCAN+rVV10 single point of a slab in our DFT code, 3 runs (48 to 112 atoms): 87 to 458 s each on 16 vCPUs (AMD EPYC, Intel Xeon).", "r²SCAN+rVV10 single point of the table's slab in our DFT code (48 atoms): 80 s on 16 vCPUs (AMD EPYC).", "HSE06 band edges of BiSe₂, at listed points and over the zone, in our DFT code (12 atoms): 23 s on 16 vCPUs (AMD EPYC).", "HSE06 band edges of BiSe₂ over the zone, without and with spin–orbit coupling, each started from r²SCAN, in our DFT code (12 atoms): 514 s on 16 vCPUs (Intel Xeon)."]}